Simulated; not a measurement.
{"series": "Reactions of RuH(O)F3 in the gas: exchange at Ru–F", "what_changes": "the other molecule", "about": "These values are gathered from the members' own records, and the series may have further members that aren't given here. A pair of members is compared in the methods that have both. The methods disagree on it if two put it in opposite orders, each by more than any stated margin, and it's otherwise too close to tell if one is within that margin. Signs are counted likewise. A percentage is null where the mean size is within the margin. Agreement between methods doesn't show that they're right.", "quantities": [{"quantity": "the reaction's enthalpy at 298 K, in kJ/mol", "methods_and_checks": ["Single points in def2-TZVPD in PySCF, on ωB97X-D3(BJ) structures (or in a few cases ωB97X-V's) that the learned potential OrbMol-v2 proposed, with harmonic thermal terms. Each is one reaction of free molecules in the gas, which was listed by rule, and the pair may react faster in another way. Against measurements on small molecules, ωB97M-V missed three of our five marks. Its reaction enthalpies are off by 7 kJ/mol on average (8%) in 27 cases with no transition metal, which passed, and by 20 (24%) in 14 with one, which missed. Its 16 rates of abstraction are off threefold on average, which passed. Its 12 other rates are off twentyfold, and their changes between like cases by 106%, which missed. The worst are its only two of transition metals: Ti(NMe2)4 with NH3 is ten million times too slow, for no known reason, and Fe(CO)4 with H2, which changes spin, 20,000 times too fast. Its 20 activation energies are off by 7 kJ/mol (42%), which missed. In that order CCSD(T), which lacks that Ti case, is off by 6%, 16%, elevenfold, eightfold and 21%. Four more cases have no calculated rate. Nearly all the rates are of silanes and germanes, and none is of Mo, W, Ru, Rh or Ir, nor of an exchange between centres, a silylation, an addition to an oxo or a transfer of O."], "members": [{"member": "RuH(O)F3 + AlH3 → RuH2(O)F2 + AlH2F", "note": "Its own record has doubts.", "ωB97M-V": -231.9, "PW6B95-D3(BJ)": -223.7, "PBE0-D3(BJ)": -220.9, "r²SCAN-D4": -204.4}, {"member": "RuH(O)F3 + BH3 → RuH2(O)F2 + BH2F", "note": "Its own record has doubts.", "ωB97M-V": -193.8, "PW6B95-D3(BJ)": -189.1, "PBE0-D3(BJ)": -187.2, "r²SCAN-D4": -165.5}, {"member": "RuH(O)F3 + H2 → RuH2(O)F2 + HF", "note": "Its own record has doubts.", "ωB97M-V": -55.3, "PW6B95-D3(BJ)": -45.7, "PBE0-D3(BJ)": -51.9, "r²SCAN-D4": -19.4}, {"member": "RuH(O)F3 + SiH4 → RuH2(O)F2 + SiH3F", "note": "Its own record has doubts.", "ωB97M-V": -168.0, "PW6B95-D3(BJ)": -158.7, "PBE0-D3(BJ)": -155.6, "r²SCAN-D4": -137.2}], "agreement": {"margin": 4.0, "all methods": {"on_each_member's_sign": {"agree": 4, "disagree": 0}, "on_each_pair's_order": {"agree": 6, "disagree": 0}}, "PW6B95-D3(BJ) against ωB97M-V": {"on_each_member's_sign": {"agree": 4, "disagree": 0}, "on_each_pair's_order": {"agree": 6, "disagree": 0}, "mean_difference": 7.95, "mean_absolute_difference_as_percent_of_the_mean_size": 4.9, "mean_absolute_difference_in_changes_between_members_as_percent_of_their_mean_size": 2.8}, "PBE0-D3(BJ) against ωB97M-V": {"on_each_member's_sign": {"agree": 4, "disagree": 0}, "on_each_pair's_order": {"agree": 6, "disagree": 0}, "mean_difference": 8.35, "mean_absolute_difference_as_percent_of_the_mean_size": 5.1, "mean_absolute_difference_in_changes_between_members_as_percent_of_their_mean_size": 5.7}, "r²SCAN-D4 against ωB97M-V": {"on_each_member's_sign": {"agree": 4, "disagree": 0}, "on_each_pair's_order": {"agree": 6, "disagree": 0}, "mean_difference": 30.6, "mean_absolute_difference_as_percent_of_the_mean_size": 18.9, "mean_absolute_difference_in_changes_between_members_as_percent_of_their_mean_size": 5.0}}}, {"quantity": "the enthalpy of the fastest path's highest saddle over the free reactants at 298 K, in kJ/mol", "methods_and_checks": ["Single points in def2-TZVPD in PySCF, on ωB97X-D3(BJ) structures (or in a few cases ωB97X-V's) that the learned potential OrbMol-v2 proposed, with harmonic thermal terms. Each is one reaction of free molecules in the gas, which was listed by rule, and the pair may react faster in another way. Against measurements on small molecules, ωB97M-V missed three of our five marks. Its reaction enthalpies are off by 7 kJ/mol on average (8%) in 27 cases with no transition metal, which passed, and by 20 (24%) in 14 with one, which missed. Its 16 rates of abstraction are off threefold on average, which passed. Its 12 other rates are off twentyfold, and their changes between like cases by 106%, which missed. The worst are its only two of transition metals: Ti(NMe2)4 with NH3 is ten million times too slow, for no known reason, and Fe(CO)4 with H2, which changes spin, 20,000 times too fast. Its 20 activation energies are off by 7 kJ/mol (42%), which missed. In that order CCSD(T), which lacks that Ti case, is off by 6%, 16%, elevenfold, eightfold and 21%. Four more cases have no calculated rate. Nearly all the rates are of silanes and germanes, and none is of Mo, W, Ru, Rh or Ir, nor of an exchange between centres, a silylation, an addition to an oxo or a transfer of O."], "members": [{"member": "RuH(O)F3 + BH3 → RuH2(O)F2 + BH2F", "note": "Its own record has doubts.", "ωB97M-V": -13.0, "PW6B95-D3(BJ)": -13.6, "PBE0-D3(BJ)": -12.6, "r²SCAN-D4": -15.8}, {"member": "RuH(O)F3 + H2 → RuH2(O)F2 + HF", "note": "Its own record has doubts.", "ωB97M-V": 106.6, "PW6B95-D3(BJ)": 105.5, "PBE0-D3(BJ)": 96.4, "r²SCAN-D4": 94.1}, {"member": "RuH(O)F3 + SiH4 → RuH2(O)F2 + SiH3F", "note": "Its own record has doubts.", "ωB97M-V": 49.5, "PW6B95-D3(BJ)": 44.9, "PBE0-D3(BJ)": 50.1, "r²SCAN-D4": 45.6}], "agreement": {"margin": 4.0, "all methods": {"on_each_member's_sign": {"agree": 3, "disagree": 0}, "on_each_pair's_order": {"agree": 3, "disagree": 0}}, "PW6B95-D3(BJ) against ωB97M-V": {"on_each_member's_sign": {"agree": 3, "disagree": 0}, "on_each_pair's_order": {"agree": 3, "disagree": 0}, "mean_difference": -2.1, "mean_absolute_difference_as_percent_of_the_mean_size": 3.7, "mean_absolute_difference_in_changes_between_members_as_percent_of_their_mean_size": 3.3}, "PBE0-D3(BJ) against ωB97M-V": {"on_each_member's_sign": {"agree": 3, "disagree": 0}, "on_each_pair's_order": {"agree": 3, "disagree": 0}, "mean_difference": -3.07, "mean_absolute_difference_as_percent_of_the_mean_size": 6.6, "mean_absolute_difference_in_changes_between_members_as_percent_of_their_mean_size": 9.0}, "r²SCAN-D4 against ωB97M-V": {"on_each_member's_sign": {"agree": 3, "disagree": 0}, "on_each_pair's_order": {"agree": 3, "disagree": 0}, "mean_difference": -6.4, "mean_absolute_difference_as_percent_of_the_mean_size": 11.4, "mean_absolute_difference_in_changes_between_members_as_percent_of_their_mean_size": 8.1}}}]}